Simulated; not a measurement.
{"formula": "Ra2SrS3", "space_group": "P-3m1", "property": "orbital make-up of the electronic states", "method": {"name": "r²SCAN+rVV10, with Löwdin's projections of the states", "program": "our DFT code", "known_error": "In our tests on 61 crystals, our DFT code and VASP agreed within 0.05 eV on a centre and 1 point on a share nine times in ten, but another choice of orbitals often changes a share by 10 to 60% of itself, and typically moves a centre by 0.1 eV, or by 0.3 for an early metal's d and 0.7 for a metal's p."}, "notes": ["Our DFT code projects the states on free atoms' orbitals, made orthogonal by Löwdin's method, and our own script averages over energy, so counts and shares are approximate.", "A shell's centre is the mean energy of the middle 80% of its filled states, over all its element's atoms, and its marks are the means around their 10% and 90% points. Its count includes its share of the bonds, so a formally empty shell has one too.", "Energies are from the valence-band top, and states are counted down to −17 eV. A shell may have gaps between its marks, so its centre is a mean and needn't be a level. Weight in a distant band can pull a mark far out, and the centre too.", "The shares of the highest filled and the lowest empty state are means over any states that are degenerate with them. Those within 0.3 eV can differ, since a flatter band nearby can outweigh that state.", "The rest of the states lies in shells that aren't named, such as most elements' outer s, or in no orbital, as between the atoms. Most metals' empty p shells aren't projected on, so their neighbours' counts and shares take in part of that weight.", "The empty d shells of Ra and Sr are projected on for the shares, and not for the counts.", "The d shells of Ra and Sr are wide enough to take in part of the neighbours' states, so their weight in the filled states can be too high.", "The values leave out spin–orbit coupling.", "The remaining notes are on the crystal's structure and ground state.", "Nearly all the compounds of Ra from which the hull is built are copies of like elements' compounds, so a missing competing phase is likelier than usual.", "The gap in r²SCAN+rVV10 is typically 20 to 30% too narrow, by our tests."], "structure": {"cell": {"a": 4.511, "c": 11.139}, "sites": [["Ra", "2d", "1/3", "2/3", 0.3241], ["Sr", "1a", 0, 0, 0], ["S", "1b", 0, 0, 0.5], ["S", "2d", "1/3", "2/3", 0.8519]], "relaxed_in": "r²SCAN+rVV10", "starting_structure": "a guess, made by putting other elements into another crystal's structure, with its cell estimated from like compounds, by learned potentials and a fit to DFT's volumes"}, "values": {"filled_shells": {"S 3p": {"electrons_per_atom": 5.5, "centre_eV": -0.77, "lower_mark_eV": -1.6, "upper_mark_eV": -0.3}}, "shares_within_0.3_eV_of_the_valence_band_top_percent": {"S 3p": 88, "Ra 6d": 5, "Sr 4d": 2, "the rest": 5}, "shares_within_0.3_eV_of_the_conduction_band_bottom_percent": {"Ra 6d": 75, "Sr 4d": 20, "S 3p": 3, "the rest": 2}, "shares_of_the_highest_filled_state_percent": {"S 3p": 96, "the rest": 4}, "shares_of_the_lowest_empty_state_percent": {"Ra 6d": 76, "Sr 4d": 21, "S 3p": 1, "the rest": 2}}, "ground_state": {"method": "r²SCAN+rVV10", "program": "our DFT code", "energy_above_hull_meV_per_atom": 26, "magnetic_order": "none"}, "run_times": {"this_property": ["Our DFT code, r²SCAN+rVV10 single point with density of states, 2 runs (6 atoms, 147 k-points, 980-point k-mesh for the density of states): 15 to 19 s each on 16 vCPUs (Intel Xeon).", "Of these, the runs added for the analysis of the shells (methods run: r²SCAN+rVV10) used 5.1 vCPU-minutes.", "Of these, the runs added for the analysis of the band edges (methods run: r²SCAN+rVV10) used 4.0 vCPU-minutes.", "A calculation may also rest on runs that weren't added for it."]}}